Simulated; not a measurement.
{"formula": "Mg2Pd2Al", "space_group": "C2/c", "property": "plasma frequency and Fermi velocity", "method": {"name": "r²SCAN", "program": "The DFT code and BoltzTraP2 26.3.1", "known_error": "In our tests on 28 metals, its plasma frequencies missed the measured ones by 13% in the median and were mostly too high, most of all in the magnets Fe and FeSn, at 1.7 and 2.6 times the measured."}, "notes": ["BoltzTraP2 interpolated the bands from 2664 irreducible k-points. The sums over the Fermi surface are at 300 K, without spin–orbit coupling. The plasma frequency is Drude's, unscreened. All electrons are taken to have one mean free path λ, which isn't calculated. Correlations that make electrons heavier are left out."], "caution": "The crystal's structure or ground state is in some doubt; see the notes after the results.", "structure": {"cell": {"a": 9.655, "b": 5.155, "c": 7.261, "beta": 105.26}, "sites": [["Mg", "8f", 0.1568, 0.1431, 0.152], ["Pd", "8f", 0.1263, 0.3584, 0.5007], ["Al", "4e", 0, 0.6636, 0.25]], "relaxed_in": "r²SCAN", "starting_structure": "a guess, made by putting other elements into another crystal's structure, and relaxing or resizing it with learned potentials"}, "values": {"plasma_frequency_eV": 4.64, "rms_fermi_velocity_1e5_m_per_s": 7.24, "resistivity_times_mean_free_path_1e-16_ohm_m2": 18.5, "lowest_plasma_frequency_eV": 3.54, "highest_plasma_frequency_eV": 6.1, "resistivity_times_mean_free_path_along_best_axis_1e-16_ohm_m2": 12.0, "resistivity_times_mean_free_path_along_worst_axis_1e-16_ohm_m2": 26.4}, "ground_state": {"method": "r²SCAN", "program": "dft", "energy_above_hull_meV_per_atom": 95, "magnetic_order": "none"}, "notes_on_the_results": {"notes": ["The plasma frequency is 6.10 eV at 3° from c, 3.85 along b and 3.54 at 3° from the normal to the bc plane, with a root mean square of 4.64. On their own k-mesh, these sums have 0.27 states per eV and atom at the Fermi level.", "The resistivity times λ is 12.0 × 10⁻¹⁶ Ω m² at 4° from c, 24.1 along b and 26.4 at 4° from the normal to the bc plane, with a harmonic mean of 18.5.", "The remaining notes are on the crystal's structure and ground state.", "Learned potentials relaxed some other structures of this formula and put them higher, and DFT didn't calculate them, so one may still be lower."]}, "run_times": {"this_property": ["r²SCAN single point with band energies, 8 runs (10 atoms, 240 k-points): from 11 s (bands at 128 k-points) to 37 s (bands at 1,332 k-points) on 16 vCPUs (Intel Xeon), summing to 3.4 min.", "BoltzTraP2, band interpolation and Boltzmann transport, 4 runs (10 atoms, 6 bands): from 7 s (128 irreducible k-points) to 35 s (2,664 irreducible k-points) on 4 vCPUs (Intel Xeon), summing to 59 s.", "Together these used 58 vCPU-minutes."]}}